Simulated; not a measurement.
{"formula": "Rb3Ta2BS11", "space_group": "Cc", "property": "orbital make-up of the electronic states", "method": {"name": "r²SCAN+rVV10, with Löwdin's projections of the states", "program": "our DFT code", "known_error": "In our tests on 61 crystals, our DFT code and VASP agreed within 0.05 eV on a centre and 1 point on a share nine times in ten, but another choice of orbitals often changes a share by 10 to 60% of itself, and typically moves a centre by 0.1 eV, or by 0.3 for an early metal's d and 0.7 for a metal's p."}, "notes": ["Our DFT code projects the states on free atoms' orbitals, made orthogonal by Löwdin's method, and our own script averages over energy, so counts and shares are approximate.", "A shell's centre is the mean energy of the middle 80% of its filled states, over all its element's atoms, and its marks are the means around their 10% and 90% points. Its count includes its share of the bonds, so a formally empty shell has one too.", "Energies are from the valence-band top, and states are counted down to −17 eV. A shell may have gaps between its marks, so its centre is a mean and needn't be a level. Weight in a distant band can pull a mark far out, and the centre too.", "The shares of the highest filled and the lowest empty state are means over any states that are degenerate with them. Those within 0.3 eV can differ, since a flatter band nearby can outweigh that state.", "The rest of the states lies in shells that aren't named, such as most elements' outer s, or in no orbital, as between the atoms. Most metals' empty p shells aren't projected on, so their neighbours' counts and shares take in part of that weight.", "These states are calculated without spin–orbit coupling, which would split Rb 4p and Ta 5d.", "The remaining notes are on the crystal's structure and ground state.", "The gap in r²SCAN+rVV10 is typically 20 to 30% too narrow, by our tests."], "structure": {"cell": {"a": 14.204, "b": 12.931, "c": 9.592, "beta": 98.87}, "sites": [["Rb", "4a", 0, 0.0643, 0], ["Rb", "4a", 0.1261, 0.4068, 0.742], ["Rb", "4a", 0.2679, 0.0775, 0.6877], ["Ta", "4a", 0.1935, 0.2319, 0.2675], ["Ta", "4a", 0.3871, 0.2922, 0.094], ["B", "4a", 0.4773, 0.1825, 0.9072], ["S", "4a", 0.0355, 0.1615, 0.6832], ["S", "4a", 0.0943, 0.2972, 0.0574], ["S", "4a", 0.0971, 0.3575, 0.3924], ["S", "4a", 0.1311, 0.0861, 0.3322], ["S", "4a", 0.2064, 0.203, 0.0169], ["S", "4a", 0.2995, 0.4069, 0.2332], ["S", "4a", 0.299, 0.4506, 0.0252], ["S", "4a", 0.3216, 0.2619, 0.4692], ["S", "4a", 0.3652, 0.175, 0.3082], ["S", "4a", 0.4091, 0.2947, 0.8394], ["S", "4a", 0.4141, 0.1059, 0.0278]], "relaxed_in": "r²SCAN+rVV10", "starting_structure": "a guess, made by putting other elements into another crystal's structure, and relaxing or resizing it with learned potentials"}, "values": {"filled_shells": {"Rb 4p": {"electrons_per_atom": 6.0, "centre_eV": -10.03, "lower_mark_eV": -10.3, "upper_mark_eV": -9.6}, "Ta 5d": {"electrons_per_atom": 3.7, "centre_eV": null, "lower_mark_eV": null, "upper_mark_eV": -1.2}, "B 2p": {"electrons_per_atom": 2.3, "centre_eV": null, "lower_mark_eV": null, "upper_mark_eV": -2.3}, "S 3p": {"electrons_per_atom": 4.5, "centre_eV": -2.5, "lower_mark_eV": -5.6, "upper_mark_eV": -0.4}}, "shares_within_0.3_eV_of_the_valence_band_top_percent": {"S 3p": 94, "Ta 5d": 2, "the rest": 3}, "shares_within_0.3_eV_of_the_conduction_band_bottom_percent": {"S 3p": 44, "Ta 5d": 37, "B 2p": 6, "the rest": 13}, "shares_of_the_highest_filled_state_percent": {"S 3p": 95, "Ta 5d": 2, "the rest": 3}, "shares_of_the_lowest_empty_state_percent": {"S 3p": 45, "Ta 5d": 31, "B 2p": 9, "the rest": 16}}, "ground_state": {"method": "r²SCAN+rVV10", "program": "our DFT code", "energy_above_hull_meV_per_atom": 1, "magnetic_order": "none"}, "notes_on_the_results": {"notes": ["Part of Ta 5d lies far down, among the s bands, which pull its lower mark down to −10.2 eV, and can pull its centre too, which comes out at −3.26 eV, so neither is given as a value.", "Part of B 2p lies far down, among the s bands, which pull its lower mark down to −12.4 eV, and can pull its centre too, which comes out at −6.36 eV, so neither is given as a value.", "The highest energy at which Rb 4p holds most of the states is −9.55 eV, and the next band begins 3.20 eV above that."]}, "run_times": {"this_property": ["Our DFT code, r²SCAN+rVV10 single point with density of states (34 atoms, 3×3×3 k-mesh, 6×6×6 k-mesh for the density of states): 6.0 min on 16 vCPUs (Intel Xeon)."]}}